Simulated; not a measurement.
{"formula": "SrCuF5", "space_group": "C2/c", "property": "refractive index and optical absorption", "method": {"name": "r²SCAN by independent particles, moved to HSE06's gap, without excitons, local fields, phonons or spin–orbit coupling", "program": "dft", "known_error": "We have no test on magnets, and in our tests on 54 other crystals with direct gaps over 1.2 eV, it missed the refractive index measured below the gap by 3% on average."}, "notes": ["The onsets share the error of HSE06's gap. In our tests on 44 magnetic insulators of 3d metals, HSE06 missed the measured gap, mostly an edge of absorption, by 0.7 eV on average, and was usually too wide.", "Coordinates of k are in the reciprocal axes of the conventional cell.", "The remaining notes are on the crystal's structure and ground state.", "r²SCAN can choose the wrong magnetic order, or give one to a crystal that really has none."], "caution": "Some of these results are doubtful; see the notes after them.", "structure": {"cell": {"a": 9.237, "b": 6.625, "c": 7.688, "beta": 114.74}, "sites": [["Sr", "4e", 0, 0.4523, 0.25], ["Cu", "4a", 0, 0, 0], ["F", "4e", 0, 0.0559, 0.25], ["F", "8f", 0.0187, 0.2809, 0.9769], ["F", "8f", 0.2184, 0.028, 0.6126]], "relaxed_in": "r²SCAN", "starting_structure": "a guess, made by putting other elements into another crystal's structure, and relaxing or resizing it with learned potentials"}, "values": {"refractive_index_at_long_wavelengths": 1.6, "electronic_permittivity": 2.55, "refractive_index_at_589_nm": 1.65, "refractive_index_at_589_nm_by_polarisation": {"along b": 1.55, "perpendicular to the bc plane": 1.61, "along c": 1.77}, "birefringence_at_long_wavelengths": 0.16, "birefringence_at_589_nm": 0.219, "abbe_number": 14, "onset_of_direct_absorption_at_1_per_μm_eV": 3.53, "onset_above_band_gap_eV": 0.05, "onset_of_direct_absorption_at_10_per_μm_eV": 3.54, "direct_absorption_at_589_nm_per_μm": 0, "efficiency_of_an_ideal_solar_cell_0.5_μm_thick_by_direct_absorption_percent": 1.0}, "ground_state": {"method": "r²SCAN", "program": "dft", "energy_above_hull_meV_per_atom": 12, "magnetic_order": "antiferromagnetic"}, "notes_on_the_results": {"notes": ["Every transition is moved up by 2.16 eV, which makes the least direct gap 3.53 eV, as in HSE06. The band gap in HSE06 is 3.48 eV, and without phonons nothing is absorbed between the two.", "The transition across r²SCAN's least direct gap, at the zone-boundary point k = (0.5, 0.5, −0.5), is weak: its Kane energy 2|p|²/m is 0.06 eV, as a mean over polarisations. No transition at that point up to 3.0 eV higher has a mean Kane energy of 1 eV. But absorption is strong just above that gap, so the transition across the least direct gap doesn't describe the edge.", "Some polarisation reaches 1 per μm at 3.53 eV, but from 3.82 to 3.98 eV none does, and only at 4.12 eV do they all. The first polarisation lies at 3° from c and the last along b, 90° apart. In between, the strongest absorption falls back to 0.46 per μm, at 3.96 eV.", "Up to 11 eV, the mean ε₂, smoothed, has 5 peaks, of which the lowest in energy and the most prominent are 2.7 at 4.3 eV, 3.0 at 5.7 eV, 1.7 at 6.5 eV and 1.8 at 6.9 eV.", "The shift exceeds the gap that it corrects, so the strength of the absorption near the edge is uncertain. Where that absorption is strong, the index is uncertain too, even at long wavelengths. In a magnet one shift for all transitions is crude, and those within an ion's own shell, which colour many such crystals, are missing.", "A weaker band lies below the main absorption, and the onset at 1 per μm may be either's.", "The remaining notes are on the crystal's structure and ground state.", "Without a U, the gap in r²SCAN of a compound with moments on an open d shell can be several times too narrow."]}, "run_times": {"this_property": ["HSE06 single point with band energies (14 atoms, 45 k-points, bands at 9 k-points, spin-polarised): 53 s on 16 vCPUs (AMD EPYC).", "r²SCAN single point with independent-particle optics, 2 runs (14 atoms, 196 k-points, spin-polarised): 52 s (1 k-point for the optics, 29 empty bands) and 6.5 min (55 empty bands) on 16 vCPUs (AMD EPYC).", "Together these used 2.2 vCPU-hours."]}}